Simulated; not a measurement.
{"material": "R-3m KErS₂(10-14) on Pmn2₁ Te₂SO₇(110)", "family": "junctions of semiconductors and insulators", "design": {"substrate": "Te2SO7", "film": "KErS2", "fit": 1}, "method": "One abrupt interface between two stoichiometric slabs in vacuum, at 0 K, with the film strained to the substrate. Each crystal was relaxed beforehand in r²SCAN+rVV10 in VASP. The learned potential PET-MAD ranked its faces and endings, and with D3 chose the arrangement, and but for a ferromagnet set the film's thinning and inner displacements and each slab's far face, which DFT holds as they are. r²SCAN+rVV10 in our DFT code (PAW, 480 eV, dipole correction) relaxed up to 6 Å on each side of the interface, and the same atoms of each slab alone, for up to three pairs of endings. The values are those of the pair with the highest work of separation less what its two cuts cost in the potential. Band edges are those of the unstrained bulk crystals in HSE06, plus any spin–orbit shift from r²SCAN in VASP, lined up by the atoms' potentials in each slab's middle, and followed to the interface along any field there.", "check_against_measurements": {"summary": "The valence offsets were compared with published measurements on 103 pairs, whatever face was measured, and the conduction offsets on 40, many of them derived from measured gaps. They were 0.91 and 0.93 eV off (root mean square). Half of the valence offsets were within 0.38 eV, but 19 missed by over 1 eV, and the worst by 3.9 eV. Sorted afterwards, those with a face that is said to be made neutral by a partly filled plane, or with a warning of a field, did no better than predicting no change, and those with a gap of over 6 eV were about 1.2 eV off. The work and the dipole are unchecked. About a fifth of the library was added after this comparison: most of its magnets, ordered alloys and semimetals, every crystal of over 24 atoms, and those with Pr, Nd or a noble gas.", "properties": {"valence offset": {"bar": "missed, with a mean error in a change of 0.92 eV, against a bar of 0.35 and 1.76 for predicting no change", "least_change_taken_as_resolved": "0.95 eV"}, "conduction offset": {"bar": "missed, with a mean error in a change of 0.70 eV, against a bar of 0.35 and 1.42 for predicting no change", "least_change_taken_as_resolved": "0.95 eV"}}}, "known_limit": "Where our DFT code holds a lanthanide's 4f shell in the core, it uses pslibrary's PAW files with an added f projector. That projector was set by agreement with VASP, so a repeat in VASP isn't wholly independent.", "warnings": ["The 4f electrons of Er are held in the core, as for a trivalent atom.", "Nothing tests whether the two crystals would react, or whether this interface could be grown. Other faces, endings or oxygen contents can give very different values."], "substrate": {"formula": "Te2SO7", "space_group": "Pmn2_1", "lattice_lengths_A": [8.824, 6.931, 4.598], "face": "(110)", "cells_in_the_ending": 1, "outer_planes_before_relaxing": "O₂, O at 0.5 Å, TeS at 1.0 Å, TeO₂ at 1.6 Å", "hse06_gap_eV": 4.83, "spin_orbit_coupling_included": true, "bare_ionisation_energy_eV": 8.3, "bare_electron_affinity_eV": 3.48}, "film": {"formula": "KErS2", "space_group": "R-3m", "lattice_lengths_A": [3.98, 3.98, 21.797], "face": "(10-14)", "cells_in_the_ending": 1, "outer_planes_before_relaxing": "KErS, S at 0.4 Å, KErS at 3.0 Å", "hse06_gap_eV": 3.2, "spin_orbit_coupling_included": true, "bare_ionisation_energy_eV": 5.36, "bare_electron_affinity_eV": 2.16}, "fit": "3 cells of KErS₂(10-14) on 2 of Te₂SO₇(110), with [12-3-1] along [001], in 103.2 Å² and 244 atoms; the film is strained by +3.8% and −3.1% in the plane and +0.3% along its normal", "values": {"valence_offset_eV": 2.03, "conduction_offset_eV": 0.41, "work_of_separation_J_per_m2": 0.71, "shortest_distance_across_A": 2.21, "interface_dipole_eV": -0.91, "alignment": "staggered (type II), with the lower conduction edge in Te₂SO₇ and the higher valence edge in KErS₂"}, "standard_errors": {}, "definitions": {"valence_offset_eV": "The film's valence edge less the substrate's.", "conduction_offset_eV": "The film's conduction edge less the substrate's.", "work_of_separation_J_per_m2": "The energy to part the interface into two relaxed slabs, with the film still strained.", "shortest_distance_across_A": "The shortest distance between an atom of the substrate and one of the film.", "interface_dipole_eV": "How far joining raises the film's levels against the substrate's, from where a common vacuum level puts them."}, "search": ["the learned potential PET-MAD, with D3's dispersion, relaxed 32 placings, and has a work of separation of 0.80 J/m² for this one", "Te₂SO₇ ends, before relaxing and in one cell of its face, in O₂, O at 0.5 Å, TeS at 1.0 Å, TeO₂ at 1.6 Å", "KErS₂ ends, before relaxing and in one cell of its face, in KErS, S at 0.4 Å, KErS at 3.0 Å", "the potential has no spin, and was given Y in place of Er"], "other_endings": [], "bonding": "shortest distance across 2.21 Å (Er–O, the film's atom first); contacts within 1.17 times their covalent radii and 0.7 Å of both atoms' shortest: Er–O 1.9 per nm² at 2.21–2.35 Å, S–Te 1.0 per nm² at 2.46 Å, K–O 3.9 per nm² at 2.66–2.86 Å", "structure": {"cell_A": [[-9.196, 0.0, 0.0], [-4.598, -11.221, 0.0], [0.0, 0.0, 56.0]], "symbols": "O O O Te S O Te O O O O O O Te O S Te O O O O O O Te S O Te O O O O O O Te O S Te O O O O O O Te S O Te O O O O O O Te O S Te O O O O O O Te S O Te O O O O O O Te O S Te O O O O O O Te S O Te O O O O O O Te O S Te O O O O O O Te S O Te O O O O O O Te O S Te O O O O O O Te S O Te O O O O O O Te O S Te O O O O O O Te S O Te O O O O O O Te O S Te O O O S K Er S S K Er S S K Er S S K Er S S K Er S S K Er S S K Er S S K Er S S K Er S S K Er S S K Er S S K Er S S K Er S S K Er S S K Er S S K Er S S K Er S S K Er S S K Er S S K Er S S K Er S", "substrate_atoms": 160, "positions_from_the_learned_potential_A": [[-8.91, -9.98, 7.69], [-7.28, -7.36, 7.32], [-5.78, -0.67, 7.96], [-4.24, -7.47, 8.19], [-4.95, -10.87, 8.64], [-8.71, -5.57, 8.82], [-6.99, -2.29, 9.06], [-5.32, -3.22, 9.02], [-8.53, -0.36, 9.47], [-5.81, -10.05, 9.56], [-8.15, -8.13, 10.08], [-6.2, -6.71, 10.2], [-7.61, -3.67, 10.35], [-4.69, -4.6, 10.35], [-6.43, -1.37, 10.64], [-7.28, -7.26, 11.0], [-6.92, -10.83, 11.33], [-8.12, -6.18, 11.57], [-5.2, -10.78, 12.15], [-6.83, -8.14, 12.07], [-9.06, -3.22, 12.95], [-7.49, -0.61, 13.01], [-5.79, -5.15, 13.44], [-4.62, -0.53, 13.82], [-4.96, -4.06, 14.03], [-8.78, -9.99, 14.43], [-6.91, -6.75, 14.59], [-5.19, -7.55, 14.71], [-8.47, -4.68, 14.81], [-5.79, -3.23, 14.94], [-8.09, -1.28, 15.65], [-6.17, -11.05, 15.78], [-7.49, -8.18, 15.88], [-4.62, -8.97, 16.0], [-6.48, -5.74, 16.16], [-7.26, -0.44, 16.56], [-6.91, -3.97, 16.78], [-8.09, -10.58, 17.15], [-5.19, -3.9, 17.58], [-6.76, -1.29, 17.64], [-9.06, -7.5, 18.4], [-7.49, -4.89, 18.46], [-5.79, -9.43, 18.89], [-4.62, -4.82, 19.27], [-4.96, -8.34, 19.48], [-8.78, -3.05, 19.88], [-6.91, -11.03, 20.04], [-5.19, -0.61, 20.16], [-8.47, -8.96, 20.26], [-5.79, -7.51, 20.4], [-8.09, -5.56, 21.1], [-6.17, -4.11, 21.23], [-7.49, -1.24, 21.33], [-4.62, -2.03, 21.45], [-6.48, -10.02, 21.61], [-7.26, -4.72, 22.01], [-6.91, -8.25, 22.23], [-8.09, -3.64, 22.6], [-5.19, -8.18, 23.03], [-6.76, -5.57, 23.09], [-9.23, -0.51, 23.92], [-7.48, -9.23, 23.92], [-5.81, -2.53, 24.51], [-4.63, -9.11, 24.7], [-4.91, -1.53, 25.13], [-8.72, -7.4, 25.4], [-7.09, -4.09, 25.58], [-5.39, -4.97, 25.61], [-8.42, -1.92, 25.73], [-5.8, -0.59, 26.0], [-8.07, -9.88, 26.57], [-6.25, -8.29, 26.47], [-7.67, -5.45, 26.96], [-4.76, -6.35, 26.89], [-6.63, -3.1, 27.19], [-7.18, -9.02, 27.39], [-6.8, -1.22, 27.67], [-8.01, -7.97, 28.07], [-5.29, -1.42, 28.69], [-6.44, -9.78, 28.36], [-4.31, -9.98, 7.69], [-11.88, -7.36, 7.32], [-1.18, -0.67, 7.96], [-8.84, -7.47, 8.19], [-9.54, -10.87, 8.64], [-4.12, -5.57, 8.82], [-2.39, -2.29, 9.06], [-9.92, -3.22, 9.02], [-3.94, -0.36, 9.47], [-10.41, -10.05, 9.56], [-3.56, -8.13, 10.08], [-10.8, -6.71, 10.2], [-3.02, -3.67, 10.35], [-9.29, -4.6, 10.35], [-1.83, -1.37, 10.64], [-11.87, -7.26, 11.0], [-11.52, -10.83, 11.33], [-3.52, -6.18, 11.57], [-9.8, -10.78, 12.15], [-11.42, -8.14, 12.07], [-4.46, -3.22, 12.95], [-2.9, -0.61, 13.01], [-10.39, -5.15, 13.44], [-9.21, -0.53, 13.82], [-9.56, -4.06, 14.03], [-4.18, -9.99, 14.43], [-11.51, -6.75, 14.59], [-9.79, -7.55, 14.71], [-3.88, -4.68, 14.81], [-10.39, -3.23, 14.94], [-3.5, -1.28, 15.65], [-10.77, -11.05, 15.78], [-12.09, -8.18, 15.88], [-9.21, -8.97, 16.0], [-11.08, -5.74, 16.16], [-2.66, -0.44, 16.56], [-2.32, -3.97, 16.78], [-12.69, -10.58, 17.15], [-9.79, -3.9, 17.58], [-2.16, -1.29, 17.64], [-4.46, -7.5, 18.4], [-2.9, -4.89, 18.46], [-10.39, -9.43, 18.89], [-9.21, -4.82, 19.27], [-9.56, -8.34, 19.48], [-4.18, -3.05, 19.88], [-11.51, -11.03, 20.04], [-0.6, -0.61, 20.16], [-3.88, -8.96, 20.26], [-10.39, -7.51, 20.4], [-3.5, -5.56, 21.1], [-10.77, -4.11, 21.23], [-2.9, -1.24, 21.33], [-9.21, -2.03, 21.45], [-11.08, -10.02, 21.61], [-2.66, -4.72, 22.01], [-11.51, -8.25, 22.23], [-3.5, -3.64, 22.6], [-9.79, -8.18, 23.03], [-11.36, -5.57, 23.09], [-4.35, -0.66, 24.11], [-12.09, -9.2, 23.94], [-1.17, -2.56, 24.46], [-9.2, -9.14, 24.71], [-9.62, -1.39, 25.03], [-4.13, -7.33, 25.36], [-2.35, -4.12, 25.57], [-9.95, -5.16, 25.55], [-3.95, -2.15, 26.02], [-1.27, -0.66, 25.99], [-12.65, -9.9, 26.67], [-10.81, -8.35, 26.63], [-3.1, -5.42, 26.96], [-9.32, -6.44, 26.96], [-1.61, -3.3, 27.17], [-11.86, -8.95, 27.48], [-1.93, -1.63, 28.13], [-3.53, -7.88, 28.04], [-9.38, -1.46, 28.68], [-11.24, -9.67, 28.61], [-9.59, -1.48, 48.68], [-11.01, -4.49, 48.68], [-5.72, -6.4, 48.29], [-4.75, -3.76, 48.32], [-5.62, -6.33, 45.65], [-0.88, -1.85, 45.57], [-4.66, -3.69, 45.57], [-2.22, -4.82, 45.38], [-4.71, -3.74, 42.81], [-6.07, -6.66, 42.6], [-2.24, -4.79, 42.6], [-1.31, -2.11, 42.39], [-2.3, -4.8, 39.88], [-5.19, -3.99, 39.68], [-1.36, -2.12, 39.68], [-6.56, -6.91, 39.47], [-1.42, -2.13, 36.96], [-2.79, -5.06, 36.75], [-6.62, -6.93, 36.75], [-5.68, -4.24, 36.55], [-6.65, -6.91, 34.02], [-1.85, -2.32, 33.62], [-5.75, -4.28, 33.74], [-3.23, -5.34, 33.62], [-5.7, -4.32, 31.01], [-7.12, -7.35, 30.59], [-3.26, -5.47, 30.97], [-2.46, -2.81, 30.29], [-6.52, -8.96, 48.68], [-3.34, -0.75, 48.68], [-7.25, -2.66, 48.29], [-6.28, -0.02, 48.32], [-7.16, -2.59, 45.65], [-7.01, -9.33, 45.57], [-10.79, -11.17, 45.57], [-3.75, -1.08, 45.38], [-10.84, -11.22, 42.81], [-7.6, -2.92, 42.6], [-3.77, -1.05, 42.6], [-7.44, -9.59, 42.39], [-3.83, -1.06, 39.88], [-6.73, -0.25, 39.68], [-7.49, -9.6, 39.68], [-8.09, -3.17, 39.47], [-7.55, -9.61, 36.96], [-4.32, -1.32, 36.75], [-8.15, -3.19, 36.75], [-7.22, -0.5, 36.55], [-8.21, -3.18, 34.0], [-8.03, -9.9, 33.86], [-7.25, -0.54, 33.79], [-4.8, -1.7, 33.65], [-7.32, -0.52, 31.14], [-8.6, -3.5, 30.34], [-4.89, -1.56, 30.86], [-8.5, -10.31, 30.92], [-8.06, -5.22, 48.68], [-9.47, -8.23, 48.68], [-4.18, -10.14, 48.29], [-3.22, -7.5, 48.32], [-13.29, -10.07, 45.65], [-8.54, -5.59, 45.57], [-3.13, -7.43, 45.57], [-9.88, -8.56, 45.38], [-3.17, -7.48, 42.81], [-4.54, -10.4, 42.6], [-9.9, -8.53, 42.6], [-8.97, -5.85, 42.39], [-9.96, -8.55, 39.88], [-3.66, -7.73, 39.68], [-9.03, -5.86, 39.68], [-5.03, -10.65, 39.47], [-9.08, -5.87, 36.96], [-10.45, -8.8, 36.75], [-5.09, -10.67, 36.75], [-4.15, -7.98, 36.55], [-5.12, -10.64, 34.02], [-9.52, -6.15, 33.69], [-4.18, -8.03, 33.8], [-10.93, -9.13, 33.66], [-4.17, -7.96, 31.13], [-5.48, -10.73, 30.63], [-10.85, -9.14, 30.87], [-10.06, -6.5, 30.55]], "relaxed_positions_A": [[-8.91, -9.98, 7.69], [-7.28, -7.36, 7.32], [-5.78, -0.67, 7.96], [-4.24, -7.47, 8.19], [-4.95, -10.87, 8.64], [-8.71, -5.57, 8.82], [-6.99, -2.29, 9.06], [-5.32, -3.22, 9.02], [-8.53, -0.36, 9.47], [-5.81, -10.05, 9.56], [-8.15, -8.13, 10.08], [-6.2, -6.71, 10.2], [-7.61, -3.67, 10.35], [-4.69, -4.6, 10.35], [-6.43, -1.37, 10.64], [-7.28, -7.26, 11.0], [-6.92, -10.83, 11.33], [-8.12, -6.18, 11.57], [-5.2, -10.78, 12.15], [-6.83, -8.14, 12.07], [-9.06, -3.22, 12.95], [-7.49, -0.61, 13.01], [-5.79, -5.15, 13.44], [-4.62, -0.53, 13.82], [-4.96, -4.06, 14.03], [-8.78, -9.99, 14.43], [-6.91, -6.75, 14.59], [-5.19, -7.55, 14.71], [-8.47, -4.68, 14.81], [-5.79, -3.23, 14.94], [-8.09, -1.28, 15.65], [-6.17, -11.05, 15.78], [-7.49, -8.18, 15.88], [-4.62, -8.97, 16.0], [-6.48, -5.74, 16.16], [-7.26, -0.44, 16.56], [-6.91, -3.97, 16.78], [-8.09, -10.58, 17.15], [-5.19, -3.9, 17.58], [-6.76, -1.29, 17.64], [-9.06, -7.5, 18.4], [-7.49, -4.89, 18.46], [-5.79, -9.43, 18.89], [-4.62, -4.82, 19.27], [-4.96, -8.34, 19.48], [-8.78, -3.05, 19.88], [-6.91, -11.03, 20.04], [-5.19, -0.61, 20.16], [-8.47, -8.96, 20.26], [-5.79, -7.51, 20.4], [-8.09, -5.56, 21.1], [-6.17, -4.11, 21.23], [-7.49, -1.24, 21.33], [-4.62, -2.03, 21.45], [-6.48, -10.02, 21.61], [-7.26, -4.72, 22.01], [-6.91, -8.25, 22.23], [-8.09, -3.64, 22.6], [-5.19, -8.18, 23.03], [-6.76, -5.57, 23.09], [-9.19, -0.55, 23.83], [-7.49, -9.22, 23.89], [-5.83, -2.53, 24.49], [-4.63, -9.1, 24.7], [-4.92, -1.52, 25.11], [-8.74, -7.38, 25.37], [-7.11, -4.07, 25.6], [-5.41, -4.97, 25.61], [-8.41, -1.91, 25.69], [-5.79, -0.59, 26.0], [-8.06, -9.86, 26.55], [-6.26, -8.26, 26.4], [-7.68, -5.44, 26.97], [-4.76, -6.33, 26.86], [-6.63, -3.09, 27.19], [-7.16, -9.0, 27.35], [-6.76, -1.22, 27.72], [-7.99, -7.95, 28.05], [-5.21, -1.46, 28.65], [-6.4, -9.76, 28.3], [-4.31, -9.98, 7.69], [-11.88, -7.36, 7.32], [-1.18, -0.67, 7.96], [-8.84, -7.47, 8.19], [-9.54, -10.87, 8.64], [-4.12, -5.57, 8.82], [-2.39, -2.29, 9.06], [-9.92, -3.22, 9.02], [-3.94, -0.36, 9.47], [-10.41, -10.05, 9.56], [-3.56, -8.13, 10.08], [-10.8, -6.71, 10.2], [-3.02, -3.67, 10.35], [-9.29, -4.6, 10.35], [-1.83, -1.37, 10.64], [-11.87, -7.26, 11.0], [-11.52, -10.83, 11.33], [-3.52, -6.18, 11.57], [-9.8, -10.78, 12.15], [-11.42, -8.14, 12.07], [-4.46, -3.22, 12.95], [-2.9, -0.61, 13.01], [-10.39, -5.15, 13.44], [-9.21, -0.53, 13.82], [-9.56, -4.06, 14.03], [-4.18, -9.99, 14.43], [-11.51, -6.75, 14.59], [-9.79, -7.55, 14.71], [-3.88, -4.68, 14.81], [-10.39, -3.23, 14.94], [-3.5, -1.28, 15.65], [-10.77, -11.05, 15.78], [-12.09, -8.18, 15.88], [-9.21, -8.97, 16.0], [-11.08, -5.74, 16.16], [-2.66, -0.44, 16.56], [-2.32, -3.97, 16.78], [-12.69, -10.58, 17.15], [-9.79, -3.9, 17.58], [-2.16, -1.29, 17.64], [-4.46, -7.5, 18.4], [-2.9, -4.89, 18.46], [-10.39, -9.43, 18.89], [-9.21, -4.82, 19.27], [-9.56, -8.34, 19.48], [-4.18, -3.05, 19.88], [-11.51, -11.03, 20.04], [-0.6, -0.61, 20.16], [-3.88, -8.96, 20.26], [-10.39, -7.51, 20.4], [-3.5, -5.56, 21.1], [-10.77, -4.11, 21.23], [-2.9, -1.24, 21.33], [-9.21, -2.03, 21.45], [-11.08, -10.02, 21.61], [-2.66, -4.72, 22.01], [-11.51, -8.25, 22.23], [-3.5, -3.64, 22.6], [-9.79, -8.18, 23.03], [-11.36, -5.57, 23.09], [-4.37, -0.66, 24.07], [-12.09, -9.18, 23.91], [-1.17, -2.57, 24.42], [-9.2, -9.12, 24.72], [-9.6, -1.38, 24.97], [-4.14, -7.31, 25.33], [-2.33, -4.09, 25.57], [-9.93, -5.14, 25.57], [-3.93, -2.14, 25.97], [-1.25, -0.61, 25.89], [-12.64, -9.89, 26.61], [-10.81, -8.34, 26.6], [-3.11, -5.4, 26.94], [-9.31, -6.43, 26.96], [-1.62, -3.28, 27.16], [-11.86, -8.94, 27.45], [-1.93, -1.63, 28.16], [-3.54, -7.88, 27.99], [-9.37, -1.44, 28.63], [-11.25, -9.67, 28.57], [-9.53, -1.46, 48.52], [-10.95, -4.48, 48.52], [-5.66, -6.39, 48.13], [-4.69, -3.74, 48.16], [-5.56, -6.32, 45.49], [-0.82, -1.84, 45.41], [-4.6, -3.68, 45.41], [-2.16, -4.8, 45.22], [-4.65, -3.72, 42.65], [-6.01, -6.65, 42.44], [-2.18, -4.78, 42.44], [-1.25, -2.09, 42.23], [-2.24, -4.79, 39.73], [-5.14, -3.98, 39.52], [-1.3, -2.11, 39.52], [-6.5, -6.9, 39.31], [-1.36, -2.12, 36.8], [-2.73, -5.04, 36.6], [-6.56, -6.91, 36.6], [-5.63, -4.23, 36.39], [-6.58, -6.89, 33.87], [-1.82, -2.32, 33.61], [-5.71, -4.27, 33.65], [-3.2, -5.36, 33.5], [-5.63, -4.29, 30.92], [-7.1, -7.31, 30.58], [-3.26, -5.51, 30.94], [-2.45, -2.8, 30.26], [-6.47, -8.94, 48.52], [-3.28, -0.74, 48.52], [-7.19, -2.65, 48.13], [-6.22, -0.0, 48.16], [-7.1, -2.58, 45.49], [-6.95, -9.32, 45.41], [-10.73, -11.16, 45.41], [-3.69, -1.06, 45.22], [-10.78, -11.2, 42.65], [-7.54, -2.91, 42.44], [-3.71, -1.04, 42.44], [-7.38, -9.57, 42.23], [-3.77, -1.05, 39.73], [-6.67, -0.24, 39.52], [-7.44, -9.59, 39.52], [-8.03, -3.16, 39.31], [-7.49, -9.6, 36.8], [-4.26, -1.3, 36.6], [-8.09, -3.17, 36.6], [-7.16, -0.49, 36.39], [-8.14, -3.15, 33.85], [-7.98, -9.89, 33.73], [-7.21, -0.54, 33.69], [-4.78, -1.7, 33.53], [-7.27, -0.51, 31.0], [-8.57, -3.46, 30.4], [-4.86, -1.54, 30.82], [-8.49, -10.31, 30.76], [-8.0, -5.2, 48.52], [-9.41, -8.22, 48.52], [-4.13, -10.13, 48.13], [-3.16, -7.48, 48.16], [-13.23, -10.06, 45.49], [-8.48, -5.58, 45.41], [-3.07, -7.42, 45.41], [-9.82, -8.54, 45.22], [-3.11, -7.46, 42.65], [-4.48, -10.39, 42.44], [-9.84, -8.52, 42.44], [-8.91, -5.83, 42.23], [-9.9, -8.53, 39.73], [-3.6, -7.72, 39.52], [-8.97, -5.85, 39.52], [-4.97, -10.64, 39.31], [-9.03, -5.86, 36.8], [-10.39, -8.78, 36.6], [-5.03, -10.65, 36.6], [-4.09, -7.97, 36.39], [-5.05, -10.62, 33.87], [-9.47, -6.15, 33.6], [-4.15, -8.04, 33.71], [-10.9, -9.14, 33.52], [-4.13, -7.96, 31.04], [-5.45, -10.71, 30.61], [-10.83, -9.13, 30.82], [-10.08, -6.51, 30.37]], "largest_force_eV_per_A": 0.202}, "notes_on_the_results": {"warnings": ["In the slab of KErS₂, the elements' potentials have shifted from the bulk's by amounts that differ by 0.38 eV, and their mean places its edges."]}, "run_times": ["structure search with the learned potential PET-MAD and D3 (244 atoms): 960 s on 16 vCPUs (AMD EPYC).", "r²SCAN+rVV10 potentials and edges of a bulk crystal in our DFT code, 2 runs (4 to 20 atoms): 4 to 8 s each on 16 vCPUs (AMD EPYC).", "HSE06 band edges of a bulk crystal in our DFT code (20 atoms): 12 s on 16 vCPUs (Intel Xeon).", "HSE06 band edges of a bulk crystal in our DFT code (4 atoms): 20 s on 16 vCPUs (AMD EPYC).", "r²SCAN+rVV10 relaxation of a slab in our DFT code, 3 runs (84 to 244 atoms): 102 to 1,883 s each on 16 vCPUs (AMD EPYC).", "r²SCAN+rVV10 single point of a slab in our DFT code, 3 runs (84 to 244 atoms): 54 to 383 s each on 16 vCPUs (AMD EPYC, Intel Xeon)."]}